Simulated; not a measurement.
{"title": "Diffusion of Ge through Ni₃Si, as an interstitial", "series": ["Ge in silicides, between the sites", "Guests in Ni₃Si, between the sites"], "method": "Plane-wave PAW DFT in our DFT code, in a neutral periodic cell of the ideal crystal, of fixed size, at 0 K, with no zero-point energy or spin–orbit coupling. The learned potential PET-MAD-S 1.6 proposed starting structures, and gives none of the values. r²SCAN relaxed them with quicker settings: a 2×2×2 k-mesh, a smearing of 0.2 eV, coarser grids, larger cores for a host's late metals, and plane waves that fade out around 390 eV. r²SCAN's energies are single points at those structures, on a 7×7×7 mesh (interpolated from a coarser one) with that cutoff at 510 eV and a search for lower electronic and magnetic states, and are extrapolated from a smearing of 0.1 eV to none. PBEsol, RPBE and optB86b-vdW gave single points on the coarse mesh, with spin only where r²SCAN has moments and with those structures stretched to each one's own lattice, and take r²SCAN's correction for the mesh.", "search": "The potential found 17 forms and tried 106 paths between them. r²SCAN then made 35 relaxations, screened the saddles that could matter by single points, and made 23 climbing-image elastic bands, from bent starts. No saddle's vibrations were calculated. The search lets the guest push out a host atom that stays near, but adds no other defect to the ideal crystal. This is diffusion through the perfect lattice, while in a real film grain boundaries are often much faster.", "definitions": "The migration barrier is the highest saddle of the lowest path found on which the guest can travel without end, over the defect's lowest form. The highest saddle over the guest's own element is the solution energy plus the barrier. The guest comes from diamond-cubic Ge. A relaxation volume is by how much the defect would swell a free crystal, and directions are on the conventional cell's three axes.", "known_errors": "Interstitials' barriers in compounds haven't been checked against measurements. In tests, a final mesh 1.6 times as dense moved 9 barriers by 0.01 eV on average (0.4% of their size, and 0.03 eV at most), and 21 vacancies' formation energies by 0.03 eV on average (1.4% of their size, and 0.13 eV at most). Cells of twice the size moved 14 barriers by 0.09 eV on average (3.0% of their size, and 0.39 eV at most), and 12 vacancies' formation energies by 0.07 eV on average (2.3% of their size, and 0.29 eV at most). VASP in our DFT code's place moved 7 barriers by 0.01 eV on average (0.3% of their size, and 0.02 eV at most), and 4 vacancies' formation energies by 0.01 eV on average (0.3% of their size, and 0.02 eV at most). The search can miss a lower path or form. Of 53 routes that a test searched again, twice as hard and with other potentials, 4 ended with a saddle or a resting form over 0.1 eV lower, and 2 with one that much higher, by up to 23% of the barrier. ", "host": {"name": "Ni₃Si", "structure": "Cu₃Au type", "space_group": "Pm-3m (221)", "r²SCAN lattice constants, Å": [3.464, 3.464, 3.464], "r²SCAN bulk modulus, GPa": 240, "supercell": "108 sites, at least 10.39 Å from their images", "formation energy, eV per atom": {"r²SCAN": -0.43, "PBEsol": -0.53, "RPBE": -0.43, "optB86b-vdW": -0.45}, "r²SCAN mean Bader charges, e": {"Ni": -0.16, "Si": 0.47}, "r²SCAN chemical potentials, in eV from the pure elements'": {"Ni-rich": {"Ni": 0.0, "Si": -1.74}, "Si-rich": {"Ni": -0.58, "Si": 0.0}}}, "values": {"migration barrier, eV": {"r²SCAN": 0.81, "PBEsol": 0.79, "RPBE": 0.7, "optB86b-vdW": 0.73}, "solution energy, eV": {"r²SCAN": 3.92, "PBEsol": 3.68, "RPBE": 3.31, "optB86b-vdW": 3.44}, "highest saddle over the guest's own element, eV": {"r²SCAN": 4.73, "PBEsol": 4.47, "RPBE": 4.01, "optB86b-vdW": 4.17}, "directions": "That barrier is for travel within the (1 0 0) plane or any equivalent.", "migration barrier in all three dimensions, eV": {"r²SCAN": 1.25, "PBEsol": 1.24, "RPBE": 1.12, "optB86b-vdW": 1.17}, "agreement": "r²SCAN, PBEsol, RPBE and optB86b-vdW put the migration barrier from 0.70 to 0.81 eV, a spread of 14% of r²SCAN's value."}, "rates": {"about": "Each is log₁₀ of a rate in s⁻¹, as ν exp(−E/kT) with that functional's energy. ν is 1.9 THz, the frequency in a sine-shaped well of the limiting hop's r²SCAN height, length and mass. That leaves out the entropy and the number of equivalent hops, which can add two or more decades, and an error of 0.1 eV is 0.75 decades at 400 °C.", "one interstitial's passages over the highest saddle": {"100 °C": {"r²SCAN": 1.4, "PBEsol": 1.6, "RPBE": 2.8, "optB86b-vdW": 2.4}, "400 °C": {"r²SCAN": 6.2, "PBEsol": 6.4, "RPBE": 7.0, "optB86b-vdW": 6.8}, "800 °C": {"r²SCAN": 8.5, "PBEsol": 8.6, "RPBE": 9.0, "optB86b-vdW": 8.8}}}, "the lowest form, in r²SCAN": {"form": "The guest is on a site of Si, 0.17 Å from its centre. Empty or shared site: Ni (4.4 Å from the guest). An atom of Si (2.5 Å from the guest) stands on a site of Ni. An atom of Ni (4.1 Å from the guest) lies off the sites, 2.05 Å from an atom of Ni. An atom of Ni (4.9 Å from the guest) lies off the sites, 2.05 Å from an atom of Ni.", "guest's nearest atoms' distances, Å": {"Ni": [2.36, 2.4, 2.41, 2.41, 2.41, 2.44, 2.49, 2.51, 2.54, 2.55, 2.56], "Si": [2.54]}, "guest's Bader charge, e": 0.24, "guest's Bader volume, Å³": 11.7, "guest's moment, μB": 0.0, "relaxation volume, Å³": 22.6, "atoms around the guest (x y z from it, Å)": "Ni 1.67 -1.67 -0.01; Ni 1.62 0.12 -1.76; Ni -0.13 -1.64 -1.76; Ni 1.65 0.10 1.76; Ni -0.11 -1.65 1.76; Ni -1.89 0.09 -1.55; Ni 1.67 1.85 0.00; Ni -0.12 1.83 1.71; Si -1.90 1.68 0.17; Ni -1.88 0.07 1.71; Ni -0.19 1.91 -1.68; Ni -1.87 -1.75 0.04; Si 3.34 0.09 -0.01; Si -0.08 -3.34 -0.01; Si -0.12 0.10 3.46; Si -0.08 0.08 -3.47"}, "the highest saddle, in r²SCAN": {"on a hop in which": "the guest moves 1.91 Å, an atom of Ni moves 1.82 Å, an atom of Ni moves 1.82 Å, an atom of Ni moves 1.01 Å and an atom of Ni moves 1.0 Å", "guest's nearest atoms' distances, Å": {"Ni": [2.1, 2.1, 2.28, 2.29, 2.39, 2.39], "Si": [2.34, 2.34]}, "guest's Bader charge, e": -0.05, "guest's Bader volume, Å³": 11.9, "guest's moment, μB": 0.0, "relaxation volume, Å³": 24.5, "atoms around the guest (x y z from it, Å)": "Ni 0.00 -2.01 0.61; Ni 0.00 0.61 -2.01; Ni 0.00 0.49 2.23; Ni 0.00 2.23 0.49; Si 2.18 0.60 0.60; Si -2.18 0.60 0.60; Ni 1.70 -1.19 -1.19; Ni -1.70 -1.19 -1.19; Ni 1.73 -1.24 2.21; Ni -1.74 -1.24 2.21; Ni 1.73 2.21 -1.24; Ni -1.74 2.21 -1.24; Ni 0.00 -1.41 -3.07; Ni 0.00 -3.07 -1.41"}, "path": {"about": "Energies here are r²SCAN's with the quicker settings, over form A, which is the lowest with the final ones. These hops can be repeated without end, and each round advances the guest by 2.45 Å along [0 1 1] on average.", "forms": {"A": {"energy, eV": 0.0, "form": "The guest is on a site of Si, 0.17 Å from its centre. Empty or shared site: Ni (4.4 Å from the guest). An atom of Si (2.5 Å from the guest) stands on a site of Ni. An atom of Ni (4.1 Å from the guest) lies off the sites, 2.05 Å from an atom of Ni. An atom of Ni (4.9 Å from the guest) lies off the sites, 2.05 Å from an atom of Ni."}, "B": {"energy, eV": 0.25, "form": "The guest is on a site of Ni, 0.24 Å from its centre. Empty or shared site: Ni (2.7 Å from the guest). An atom of Ni (2.1 Å from the guest) lies off the sites, 2.05 Å from an atom of Ni. An atom of Ni (3.5 Å from the guest) lies off the sites, 2.05 Å from an atom of Ni."}, "C": {"energy, eV": 0.69, "form": "The guest lies off the sites, 0.95 Å from the nearest. Empty or shared site: Ni (1.0 Å from the guest). An atom of Ni lies off the sites, 2.06 Å from the guest."}, "D": {"energy, eV": 0.27, "form": "The guest is on a site of Ni, 0.09 Å from its centre. Empty or shared site: Ni (3.6 Å from the guest). An atom of Ni (3.6 Å from the guest) lies off the sites, 2.04 Å from an atom of Ni. An atom of Ni (3.6 Å from the guest) lies off the sites, 2.04 Å from an atom of Ni."}}, "hops": [{"from": "B", "to": "C", "in which": "an atom of Ni moves 0.97 Å", "top, eV": 0.73}, {"from": "C", "to": "B", "in which": "an atom of Ni moves 0.97 Å", "top, eV": 0.73}, {"from": "B", "to": "D", "in which": "an atom of Ni moves 0.92 Å", "top, eV": 0.36}, {"from": "D", "to": "B", "in which": "an atom of Ni moves 0.92 Å", "top, eV": 0.36}, {"from": "B", "to": "B", "in which": "the guest moves 1.91 Å, an atom of Ni moves 1.82 Å, an atom of Ni moves 1.82 Å, an atom of Ni moves 1.01 Å and an atom of Ni moves 1.0 Å", "top, eV": 0.81}]}, "run_times": ["r²SCAN relaxation of the perfect supercell, in our DFT code (108 atoms): 38 s on 16 vCPUs (AMD EPYC).", "r²SCAN single points at the full cutoff, on the fine mesh with a search for lower electronic states, and on the coarse mesh, in our DFT code, 6 runs (108 to 109 atoms): 42 to 80 s each on one H100.", "single points in PBEsol, RPBE, optB86b-vdW, in our DFT code, 2 runs (108 to 109 atoms): 26 to 28 s each on one H100.", "relaxations of a reference crystal or molecule in each functional, in our DFT code, 8 runs (1 to 8 atoms): 6 to 21 s each on 8 vCPUs (AMD EPYC).", "a search for forms and paths with the learned potential PET-MAD-S 1.6, which only proposes structures (109 atoms): 2,093 s on 8 vCPUs (AMD EPYC).", "a stretch of the search for the lowest path, which is many r²SCAN relaxations and elastic bands, in our DFT code (109 atoms): 556 s on one H100."]}